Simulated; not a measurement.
{"material": "P2₁/m TiS₃(001) on P6₃/mmc InSe(0001)", "family": "junctions of semiconductors and insulators", "design": {"substrate": "InSe", "film": "TiS3", "fit": 1}, "method": "One abrupt interface between two stoichiometric slabs in vacuum, at 0 K, with the film strained to the substrate. Indices are on the axes of each space group's standard setting. Each crystal was relaxed beforehand in r²SCAN+rVV10 in VASP. The learned potential PET-MAD ranked its faces and endings, and with D3 chose the arrangement, and but for magnetic metals and some other magnets set the film's thinning and inner displacements and each slab's far face, which DFT holds as they are. r²SCAN+rVV10 in our DFT code (PAW, 480 eV, dipole correction) relaxed up to 6 Å on each side of the interface, and the same atoms of each slab alone, for up to three pairs of endings. The values are those of the pair with the highest work of separation less the cost of its two cuts, which is the potential's less what the bare slabs gain in DFT. Band edges are those of the unstrained bulk crystals in HSE06, plus any spin–orbit shift from r²SCAN in VASP, lined up by the atoms' potentials in each slab's middle, and followed to the interface along any field there.", "check_against_measurements": {"summary": "The valence offsets were compared with published measurements on 103 pairs, whatever face was measured, and the conduction offsets on 40, many of them derived from measured gaps. They were 0.91 and 0.93 eV off (root mean square). Half of the valence offsets were within 0.38 eV, but 19 missed by over 1 eV, and the worst by 3.9 eV. Sorted afterwards, those with a face that is said to be made neutral by a partly filled plane, or with a warning of a field, did no better than predicting no change, and those with a gap of over 6 eV were about 1.2 eV off. The work and the dipole are unchecked. About a fifth of the library was added after this comparison: most of its magnets, ordered alloys and semimetals, every crystal of over 24 atoms, and those with Pr, Nd or a noble gas.", "properties": {"valence offset": {"bar": "missed, with a mean error in a change of 0.92 eV, against a bar of 0.35 and 1.76 for predicting no change", "least_change_taken_as_resolved": "0.95 eV"}, "conduction offset": {"bar": "missed, with a mean error in a change of 0.70 eV, against a bar of 0.35 and 1.42 for predicting no change", "least_change_taken_as_resolved": "0.95 eV"}}}, "warnings": ["Nothing tests how far the two crystals would react in time, or whether this interface could be grown. Other faces, endings or oxygen contents can give very different values."], "substrate": {"formula": "InSe", "space_group": "P6_3/mmc", "lattice_lengths_A": [4.026, 4.026, 16.911], "face": "(0001)", "cells_in_the_ending": 1, "outer_planes_before_relaxing": "Se, In at 1.3 Å", "on_the_relaxed_bare_face": "each element's outermost atom lies at a depth of 0.0 Å for Se and 1.3 Å for In", "hse06_gap_eV": 1.12, "r2scan_rvv10_gap_without_spin_orbit_coupling_eV": 0.81, "spin_orbit_coupling_included": true, "bare_ionisation_energy_eV": 5.69, "bare_electron_affinity_eV": 4.57}, "film": {"formula": "TiS3", "space_group": "P2_1/m", "lattice_lengths_A": [4.988, 3.403, 8.81], "face": "(001)", "cells_in_the_ending": 1, "outer_planes_before_relaxing": "S₂, Ti at 1.5 Å, S at 2.4 Å", "on_the_relaxed_bare_face": "each element's outermost atom lies at a depth of 0.0 Å for S and 1.5 Å for Ti", "note": "The lattice lengths are the unstrained crystal's, and the bare levels the strained film's.", "hse06_gap_eV": 1.09, "r2scan_rvv10_gap_without_spin_orbit_coupling_eV": 0.49, "spin_orbit_coupling_included": false, "bare_ionisation_energy_eV": 5.92, "bare_electron_affinity_eV": 4.83}, "fit": "4 cells of TiS₃(001) on 5 of InSe(0001), with [010] along [1-100], in 70.2 Å² and 156 atoms; the film is strained by +2.5% and +0.9% in the plane and −0.8% along its normal", "values": {"valence_offset_eV": -0.26, "conduction_offset_eV": -0.3, "work_of_separation_J_per_m2": 0.29, "shortest_distance_across_A": 3.62, "interface_dipole_eV": -0.03, "alignment": "staggered (type II), with the lower conduction edge in TiS₃ and the higher valence edge in InSe"}, "standard_errors": {}, "definitions": {"valence_offset_eV": "The film's valence edge less the substrate's.", "conduction_offset_eV": "The film's conduction edge less the substrate's.", "work_of_separation_J_per_m2": "The energy to part the interface into two relaxed slabs, with the film still strained.", "shortest_distance_across_A": "The shortest distance between an atom of the substrate and one of the film.", "interface_dipole_eV": "How far joining raises the film's levels against the substrate's, from where a common vacuum level puts them."}, "search": ["the learned potential PET-MAD, with D3's dispersion, relaxed 32 placings, and has a work of separation of 0.30 J/m² for this one", "InSe ends, before relaxing and in one cell of its face, in Se, In at 1.3 Å", "TiS₃ ends, before relaxing and in one cell of its face, in S₂, Ti at 1.5 Å, S at 2.4 Å"], "other_endings": [], "bonding": "shortest distance across 3.62 Å (S–Se, the film's atom first); contacts within 1.17 times their covalent radii and 0.7 Å of both atoms' shortest: none", "structure": {"cell_A": [[0.0, 6.973, 0.0], [-10.064, -3.486, 0.0], [0.0, 0.0, 61.44]], "symbols": "Se In In Se Se In In Se Se In In Se Se In In Se Se In In Se Se In In Se Se In In Se Se In In Se Se In In Se Se In In Se Se In In Se Se In In Se Se In In Se Se In In Se Se In In Se S S Ti S S Ti S S S S Ti S S Ti S S S S Ti S S Ti S S S S Ti S S Ti S S S S Ti S S Ti S S S S Ti S S Ti S S S S Ti S S Ti S S S S Ti S S Ti S S S S Ti S S Ti S S S S Ti S S Ti S S S S Ti S S Ti S S S S Ti S S Ti S S", "substrate_atoms": 60, "positions_from_the_learned_potential_A": [[-8.04, 2.33, 6.57], [-6.03, 1.17, 7.83], [-6.04, 1.16, 10.63], [-8.05, 2.32, 11.9], [-6.04, 1.16, 15.03], [-8.05, 2.32, 16.3], [-8.05, 2.32, 19.09], [-6.04, 1.16, 20.36], [-8.05, 2.32, 23.48], [-6.04, 1.16, 24.76], [-6.04, 1.15, 27.55], [-8.06, 2.32, 28.79], [-4.02, 2.33, 6.57], [-2.01, 1.17, 7.83], [-2.01, 1.16, 10.63], [-4.03, 2.32, 11.9], [-2.01, 1.16, 15.03], [-4.03, 2.32, 16.3], [-4.03, 2.32, 19.09], [-2.01, 1.16, 20.36], [-4.03, 2.32, 23.48], [-2.01, 1.16, 24.75], [-2.02, 1.16, 27.55], [-4.03, 2.32, 28.79], [-6.03, -1.16, 6.57], [-4.02, 4.66, 7.83], [-4.03, 4.65, 10.63], [-6.04, -1.16, 11.9], [-4.03, 4.65, 15.03], [-6.04, -1.16, 16.3], [-6.04, -1.16, 19.09], [-4.03, 4.65, 20.36], [-6.04, -1.16, 23.48], [-4.03, 4.65, 24.75], [-4.04, 4.65, 27.55], [-6.04, -1.17, 28.82], [-10.06, -1.16, 6.57], [-8.05, -2.32, 7.83], [-8.05, -2.32, 10.63], [0.0, 2.32, 11.9], [-8.05, -2.32, 15.03], [0.0, 2.32, 16.3], [0.0, 2.32, 19.09], [-8.05, -2.32, 20.36], [0.0, 2.32, 23.48], [-8.05, -2.32, 24.76], [-8.06, -2.32, 27.55], [-0.01, 2.32, 28.81], [-2.01, 5.82, 6.57], [-10.06, 1.17, 7.83], [0.0, 4.65, 10.63], [-2.01, 5.81, 11.9], [0.0, 4.65, 15.03], [-2.01, 5.81, 16.3], [-2.01, 5.81, 19.09], [0.0, 4.65, 20.36], [-2.01, 5.81, 23.48], [-0.0, 4.65, 24.75], [-0.01, 4.64, 27.54], [-2.02, 5.81, 28.8], [-4.03, -1.12, 54.87], [-7.03, -1.14, 54.87], [-8.04, 4.1, 53.39], [-5.52, 4.1, 52.5], [-8.04, -1.13, 51.66], [-5.53, -1.13, 50.76], [-6.55, 4.12, 49.3], [-4.52, 4.08, 49.27], [-7.91, -1.1, 46.23], [-5.88, -1.15, 46.21], [-6.9, 4.1, 44.74], [-4.38, 4.1, 43.84], [-6.9, -1.13, 42.99], [-4.38, -1.13, 42.1], [-5.4, 4.12, 40.63], [-8.4, -2.89, 40.6], [-6.76, -1.1, 37.56], [-4.73, -1.15, 37.55], [-5.75, 4.1, 36.07], [-8.26, 4.1, 35.18], [-5.75, -1.13, 34.33], [-8.26, -1.13, 33.44], [-4.25, 4.12, 31.97], [-7.25, 4.09, 31.97], [-9.06, 2.37, 54.87], [-1.99, 5.83, 54.87], [-3.01, 4.1, 53.39], [-0.49, 4.1, 52.5], [-3.01, 5.84, 51.66], [-0.49, 5.84, 50.76], [-1.52, 4.12, 49.3], [-9.55, 0.6, 49.27], [-2.87, 5.88, 46.23], [-0.84, 5.82, 46.21], [-1.86, 4.1, 44.74], [-9.41, 0.61, 43.84], [-1.87, 5.84, 42.99], [-9.41, 2.36, 42.1], [-0.37, 4.12, 40.63], [-3.37, 4.08, 40.6], [-1.73, 5.88, 37.56], [-9.76, 2.33, 37.55], [-0.72, 4.1, 36.07], [-3.23, 4.1, 35.18], [-0.72, 5.84, 34.33], [-3.23, 5.84, 33.45], [-9.28, 0.63, 31.97], [-2.21, 4.08, 31.97], [-4.03, 2.37, 54.87], [-7.03, 2.35, 54.87], [-8.04, 0.62, 53.39], [-5.52, 0.61, 52.5], [-8.04, 2.36, 51.66], [-5.53, 2.36, 50.76], [-6.55, 0.63, 49.3], [-4.52, 0.6, 49.27], [-7.91, 2.39, 46.23], [-5.88, 2.33, 46.21], [-6.9, 0.61, 44.74], [-4.38, 0.61, 43.84], [-6.9, 2.36, 42.99], [-4.38, 2.36, 42.1], [-5.4, 0.63, 40.63], [-8.4, 0.6, 40.6], [-6.76, 2.39, 37.56], [-4.73, 2.33, 37.55], [-5.75, 0.61, 36.07], [-8.26, 0.61, 35.18], [-5.75, 2.36, 34.33], [-8.26, 2.36, 33.45], [-4.25, 0.61, 31.98], [-7.25, 0.6, 31.97], [-9.06, -1.12, 54.87], [-1.99, 2.35, 54.87], [-3.01, 0.62, 53.39], [-0.49, 0.61, 52.5], [-3.01, 2.36, 51.66], [-0.49, 2.36, 50.76], [-1.52, 0.63, 49.3], [-9.55, -2.89, 49.27], [-2.87, 2.39, 46.23], [-0.84, 2.33, 46.21], [-1.86, 0.61, 44.74], [-9.41, -2.87, 43.84], [-1.87, 2.36, 42.99], [-9.41, -1.13, 42.1], [-0.37, 0.63, 40.63], [-3.37, 0.6, 40.6], [-1.73, 2.39, 37.56], [-9.76, -1.15, 37.55], [-0.72, 0.61, 36.07], [-3.23, 0.61, 35.18], [-0.72, 2.36, 34.33], [-3.24, 2.36, 33.45], [-9.28, -2.87, 31.98], [-2.22, 0.62, 31.96]], "relaxed_positions_A": [[-8.04, 2.33, 6.57], [-6.03, 1.17, 7.83], [-6.04, 1.16, 10.63], [-8.05, 2.32, 11.9], [-6.04, 1.16, 15.03], [-8.05, 2.32, 16.3], [-8.05, 2.32, 19.09], [-6.04, 1.16, 20.36], [-8.05, 2.32, 23.48], [-6.04, 1.16, 24.75], [-6.04, 1.16, 27.54], [-8.06, 2.33, 28.78], [-4.02, 2.33, 6.57], [-2.01, 1.17, 7.83], [-2.01, 1.16, 10.63], [-4.03, 2.32, 11.9], [-2.01, 1.16, 15.03], [-4.03, 2.32, 16.3], [-4.03, 2.32, 19.09], [-2.01, 1.16, 20.36], [-4.03, 2.32, 23.48], [-2.01, 1.16, 24.75], [-2.01, 1.16, 27.53], [-4.03, 2.33, 28.79], [-6.03, -1.16, 6.57], [-4.02, 4.66, 7.83], [-4.03, 4.65, 10.63], [-6.04, -1.16, 11.9], [-4.03, 4.65, 15.03], [-6.04, -1.16, 16.3], [-6.04, -1.16, 19.09], [-4.03, 4.65, 20.36], [-6.04, -1.16, 23.48], [-4.03, 4.65, 24.75], [-4.03, 4.65, 27.53], [-6.04, -1.16, 28.82], [-10.06, -1.16, 6.57], [-8.05, -2.32, 7.83], [-8.05, -2.32, 10.63], [0.0, 2.32, 11.9], [-8.05, -2.32, 15.03], [0.0, 2.32, 16.3], [0.0, 2.32, 19.09], [-8.05, -2.32, 20.36], [0.0, 2.32, 23.48], [-8.05, -2.32, 24.75], [-8.05, -2.31, 27.54], [-0.01, 2.33, 28.81], [-2.01, 5.82, 6.57], [-10.06, 1.17, 7.83], [0.0, 4.65, 10.63], [-2.01, 5.81, 11.9], [0.0, 4.65, 15.03], [-2.01, 5.81, 16.3], [-2.01, 5.81, 19.09], [0.0, 4.65, 20.36], [-2.01, 5.81, 23.48], [-0.0, 4.65, 24.75], [-0.01, 4.64, 27.53], [-2.02, 5.81, 28.79], [-4.03, -1.12, 54.88], [-7.03, -1.15, 54.89], [-8.04, 4.1, 53.41], [-5.52, 4.1, 52.51], [-8.04, -1.13, 51.67], [-5.53, -1.13, 50.78], [-6.55, 4.11, 49.31], [-4.52, 4.08, 49.28], [-7.91, -1.1, 46.25], [-5.88, -1.16, 46.23], [-6.9, 4.09, 44.76], [-4.38, 4.1, 43.86], [-6.9, -1.13, 43.01], [-4.38, -1.13, 42.11], [-5.4, 4.11, 40.64], [-8.4, -2.89, 40.62], [-6.76, -1.1, 37.58], [-4.73, -1.16, 37.56], [-5.75, 4.09, 36.09], [-8.26, 4.1, 35.2], [-5.75, -1.13, 34.34], [-8.27, -1.13, 33.44], [-4.25, 4.11, 31.96], [-7.25, 4.09, 31.96], [-9.06, 2.36, 54.88], [-1.99, 5.83, 54.89], [-3.01, 4.1, 53.41], [-0.49, 4.1, 52.51], [-3.01, 5.84, 51.67], [-0.49, 5.84, 50.78], [-1.52, 4.11, 49.31], [-9.55, 0.59, 49.28], [-2.87, 5.87, 46.25], [-0.84, 5.81, 46.23], [-1.86, 4.09, 44.76], [-9.41, 0.61, 43.86], [-1.87, 5.84, 43.01], [-9.41, 2.35, 42.11], [-0.37, 4.11, 40.64], [-3.37, 4.08, 40.62], [-1.73, 5.87, 37.58], [-9.76, 2.33, 37.56], [-0.72, 4.09, 36.09], [-3.23, 4.1, 35.2], [-0.72, 5.84, 34.34], [-3.22, 5.84, 33.44], [-9.28, 0.62, 31.96], [-2.21, 4.08, 31.96], [-4.03, 2.36, 54.88], [-7.03, 2.34, 54.89], [-8.04, 0.61, 53.41], [-5.52, 0.61, 52.51], [-8.04, 2.35, 51.67], [-5.53, 2.35, 50.78], [-6.55, 0.63, 49.31], [-4.52, 0.59, 49.28], [-7.91, 2.38, 46.25], [-5.88, 2.33, 46.23], [-6.9, 0.61, 44.76], [-4.38, 0.61, 43.86], [-6.9, 2.35, 43.01], [-4.38, 2.35, 42.11], [-5.4, 0.63, 40.64], [-8.4, 0.59, 40.62], [-6.76, 2.38, 37.58], [-4.73, 2.33, 37.56], [-5.75, 0.61, 36.09], [-8.26, 0.61, 35.2], [-5.75, 2.35, 34.34], [-8.26, 2.35, 33.45], [-4.25, 0.6, 31.96], [-7.25, 0.6, 31.96], [-9.06, -1.12, 54.88], [-1.99, 2.34, 54.89], [-3.01, 0.61, 53.41], [-0.49, 0.61, 52.51], [-3.01, 2.35, 51.67], [-0.49, 2.35, 50.78], [-1.52, 0.63, 49.31], [-9.55, -2.89, 49.28], [-2.87, 2.38, 46.25], [-0.84, 2.33, 46.23], [-1.86, 0.61, 44.76], [-9.41, -2.88, 43.86], [-1.87, 2.35, 43.01], [-9.41, -1.13, 42.11], [-0.37, 0.63, 40.64], [-3.37, 0.59, 40.62], [-1.73, 2.38, 37.58], [-9.76, -1.16, 37.56], [-0.72, 0.61, 36.09], [-3.23, 0.61, 35.2], [-0.72, 2.35, 34.34], [-3.24, 2.35, 33.44], [-9.28, -2.89, 31.96], [-2.22, 0.62, 31.96]], "largest_force_eV_per_A": 0.018}, "run_times": ["structure search with the learned potential PET-MAD and D3 (156 atoms): 188 s on 16 vCPUs (AMD EPYC).", "r²SCAN+rVV10 potentials and edges of a bulk crystal in our DFT code, 2 runs (8 atoms): 4 to 8 s each on 16 vCPUs (AMD EPYC, Intel Xeon).", "HSE06 band edges of a bulk crystal in our DFT code, 2 runs (8 atoms): 6 to 14 s each on 16 vCPUs (AMD EPYC, Intel Xeon).", "r²SCAN+rVV10 relaxation of a slab in our DFT code, 3 runs (60 to 156 atoms): 37 to 772 s each on 16 vCPUs (AMD EPYC, Intel Xeon).", "r²SCAN+rVV10 single point of a slab in our DFT code, 3 runs (60 to 156 atoms): 56 to 298 s each on 16 vCPUs (Intel Xeon)."]}